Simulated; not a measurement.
{"property": "nucleation of a metal on a surface: a small cluster, flat against heaped", "metal": "Mn", "atoms": 3, "substrate": "bare WC(0001), ending in W", "series": ["Mn clusters on bare WC(0001), ending in W, by the number of atoms", "Clusters of 3 atoms on bare WC(0001), ending in W, by the metal", "Clusters of 3 Mn atoms, by the substrate"], "slab": "The slab was cut from the bulk crystal, with 7 atomic layers, and W outermost on both sides. The lowest 3 are held at the bulk's places. Its cell has 84 atoms.", "method": "Plane-wave PAW DFT, with a dipole correction, a 3×3 k-mesh and 0.15 eV of Gaussian smearing, from which the energies are extrapolated to none. r²SCAN+rVV10 (cutoff 510 eV) chose the structures. RPBE (420 eV) and PBEsol (420 eV) relaxed those again wherever they give a value, with no wider search. All are on r²SCAN+rVV10's lattice. In the DFT code each final energy had a search for lower electronic states with collinear spins, which doesn't try every magnetic order. There is no spin–orbit, zero-point or thermal term, and no vibrations were calculated. The free atom is in each method's lowest state, which needn't be the real atom's.", "search": "The learned potentials PET-MAD-S v1.6.0 and PET-OMat-S v1.0.0 (with D3) and a third one relaxed 370 random, grown and altered starts, and any that split or came within 4.3 Å of its periodic image was dropped. r²SCAN+rVV10 at 450 eV on a 2×2 k-mesh shifted off Γ began to relax 12 of their low structures, and went on with 7, of which 1 had the full settings. A potential also chose some of the relaxations' steps, but every structure here ends on DFT's own forces (at most 0.06 eV/Å, or 0.08 in the other relaxed methods).", "definitions": "A cluster is heaped if an atom sits on top of others, or stands over 1.2 Å above one and clearly further from the slab, so an upright one counts. Any other is called flat, and can be tilted, puckered or even three-dimensional. Either may be a saddle. One under which a bond of the slab has parted counts apart, as reacted. Reactions, alloying and defects weren't searched for. But for their difference, the energies are of the lower of flat and heaped, and a positive binding is a gain.", "known_errors": "This method missed our own marks against measurements. In r²SCAN+rVV10, dimers' binding on metals had a median error of 47% (0.09 eV; always guessing the measured median gives 34%), too strong in 6 of 14, with the right sign in 10 of 11 changes over 0.1 eV. Lone atoms' binding, nearly all on metals, had a median error of 26% (0.53 eV; always guessing the measured median gives 15%), too strong in 21 of 26, with the right sign in 48 of 62 changes over 0.1 eV. Whether the flat cluster of six is the lower gave the observed wetting in 50 of 59 pairs, and wrongly said 'wets' in 9 and 'does not wet' in 0, while guessing that metals alone are wetted gets 50. No nitride, silica or passivated face was among these. A search of twice the effort from another seed, on 25 random pairs of this sort, ended over 0.1 eV lower for 8 of 129 structures and as much higher for 1 (by at most 1.2 eV, or 11% of that one's binding against free atoms). It found 6 forms that the first hadn't, and missed 3. With a denser mesh (and a metal one layer thicker) or a wider sheet, the binding per atom of 12 clusters of four against free atoms moved by at most 0.09 eV (2%). Heaped less flat moved by at most 0.11 eV (10% of its mean size), but for one case whose new search missed the lowest heap, by 2.0 eV.", "energies_eV": {"binding per atom, against lone adatoms": {"r²SCAN+rVV10": 0.28, "RPBE": 0.32, "PBEsol": 0.34}, "binding of the last atom, against a lone adatom": {"r²SCAN+rVV10": 0.67, "RPBE": 0.78, "PBEsol": 0.8}, "binding per atom, against free atoms": {"r²SCAN+rVV10": 3.34, "RPBE": 2.88, "PBEsol": 3.83}}, "agreement_on_the_sign": {"binding per atom, against lone adatoms": "all 3 methods agree"}, "forms_not_found": {"heaped": "Of the heaped structures that r²SCAN+rVV10 followed, 3 became flat."}, "structures_in_r²SCAN+rVV10": {"surface_cell_ang": [[10.07, 0.0], [-5.04, 8.72]], "flat": {"shape": "planar", "raised_atoms": 0, "distances_between_neighbours_ang": [2.7, 2.7, 2.7], "each_atom's_nearest_in_the_slab_ang": ["W 2.68, W 2.68, W 2.83", "W 2.68, W 2.68, W 2.84", "W 2.68, W 2.69, W 2.84"], "heights_over_the_clean_slab's_highest_atom_but_H_ang": [2.16, 2.16, 2.16], "largest_move_of_a_slab_atom_but_H_ang": 0.06, "bader_charge_e": 0.48, "atoms'_Hirshfeld_moments_muB": [4.1, 4.1, 4.1], "moment_of_the_cell_muB": 11.4, "work_function_eV": 3.9, "binding_within_the_cluster_lifted_off_and_frozen_eV": 1.95, "binding_of_that_frozen_cluster_to_the_slab_eV": 8.06, "distance_to_its_periodic_image_ang": 7.8, "atoms_from_its_middle_ang": ["Mn 0.78 -1.35 0.00", "Mn 0.78 1.35 0.00", "Mn -1.56 0.00 0.00"], "nearest_slab_atoms_ang": ["W -0.86 -1.49 -2.12", "W 1.72 0.00 -2.12", "W -0.86 1.49 -2.12", "W 1.69 -2.93 -2.17", "W -3.38 0.00 -2.17", "W 1.69 2.93 -2.17"]}}, "lone_adatom": {"binding_against_the_free_atom_eV": {"r²SCAN+rVV10": 3.06, "RPBE": 2.56, "PBEsol": 3.49}, "in_r²SCAN+rVV10": {"each_atom's_nearest_in_the_slab_ang": ["W 2.58, W 2.59"], "heights_over_the_clean_slab's_highest_atom_but_H_ang": [2.08], "largest_move_of_a_slab_atom_but_H_ang": 0.06, "bader_charge_e": 0.28, "atoms'_Hirshfeld_moments_muB": [4.2], "moment_of_the_cell_muB": 3.9, "work_function_eV": 4.15}}, "free_atom's_unpaired_electrons": {"r²SCAN+rVV10": 5.0, "RPBE": 5.0, "PBEsol": 5.0}, "clean_slab_in_r²SCAN+rVV10": {"work_function_eV": 5.18}, "other_runs": "Those of the lone adatom, the clean slab and the other references are in this pair's record of two atoms, and each smaller cluster's in its own.", "run_times": ["relaxations with a learned potential, and not DFT, 3 runs (87 atoms): 1 to 12 s each on one shared H100.", "search for a cluster's structures on the learned potential PET-MAD-S v1.6.0 (87 atoms): 440 s on 8 vCPUs (AMD EPYC).", "search for a cluster's structures on the learned potential PET-OMat-S v1.0.0 (87 atoms): 329 s on 8 vCPUs (Intel Xeon).", "r²SCAN+rVV10 points of a first look at a cluster, in the DFT code, 4 runs (87 atoms): 14 to 18 s each on one H100.", "r²SCAN+rVV10 points of a first look at a cluster (first steps chosen on PET-MAD-S v1.6.0, corrected to them), in the DFT code, 2 runs (87 atoms): 21 to 25 s each on one H100.", "r²SCAN+rVV10 points of a first look at a cluster (first steps chosen on PET-OMat-S v1.0.0, corrected to them), in the DFT code, 6 runs (87 atoms): 20 to 28 s each on one H100.", "r²SCAN+rVV10 points that relax a cluster, in the DFT code (87 atoms): 12 s on one H100.", "r²SCAN+rVV10 points that relax a cluster (first steps chosen on PET-OMat-S v1.0.0, corrected to them), in the DFT code, 4 runs (87 atoms): 19 to 93 s each on one H100.", "r²SCAN+rVV10 points that relax a cluster (first steps chosen on PET-MAD-S v1.6.0, corrected to them), in the DFT code, 2 runs (87 atoms): 41 to 64 s each on one H100.", "r²SCAN+rVV10 points that relax a cluster, with the search for lower states, in the DFT code (87 atoms): 33 s on one H100.", "RPBE points that relax a cluster, with the search for lower states, in the DFT code (87 atoms): 23 s on one H100.", "PBEsol points that relax a cluster, with the search for lower states, in the DFT code (87 atoms): 31 s on one H100.", "r²SCAN+rVV10 single points of a cluster lifted off its slab, with the search for lower states, in the DFT code (3 atoms): 12 s on one H100."]}